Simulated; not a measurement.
{"material": "F-43m GaP(110) on P-4m2 Si₃Ge(112) [diamond structure (110)]", "family": "junctions of semiconductors and insulators", "design": {"substrate": "Si3Ge", "film": "GaP", "fit": 1}, "method": "One abrupt interface between two stoichiometric slabs in vacuum, at 0 K, with the film strained to the substrate. Indices are on the axes of each space group's standard setting. Each crystal was relaxed beforehand in r²SCAN+rVV10 in VASP. The learned potential PET-MAD ranked its faces and endings, and with D3 chose the arrangement, and but for magnetic metals and some other magnets set the film's thinning and inner displacements and each slab's far face, which DFT holds as they are. r²SCAN+rVV10 in our DFT code (PAW, 480 eV, dipole correction) relaxed up to 6 Å on each side of the interface, and the same atoms of each slab alone, for up to three pairs of endings. The values are those of the pair with the highest work of separation less the cost of its two cuts, which is the potential's less what the bare slabs gain in DFT. Band edges are those of the unstrained bulk crystals in HSE06, plus any spin–orbit shift from r²SCAN in VASP, lined up by the atoms' potentials in each slab's middle, and followed to the interface along any field there.", "check_against_measurements": {"summary": "The valence offsets were compared with published measurements on 103 pairs, whatever face was measured, and the conduction offsets on 40, many of them derived from measured gaps. They were 0.91 and 0.93 eV off (root mean square). Half of the valence offsets were within 0.38 eV, but 19 missed by over 1 eV, and the worst by 3.9 eV. Sorted afterwards, those with a face that is said to be made neutral by a partly filled plane, or with a warning of a field, did no better than predicting no change, and those with a gap of over 6 eV were about 1.2 eV off. The work and the dipole are unchecked. About a fifth of the library was added after this comparison: most of its magnets, ordered alloys and semimetals, every crystal of over 24 atoms, and those with Pr, Nd or a noble gas.", "properties": {"valence offset": {"bar": "missed, with a mean error in a change of 0.92 eV, against a bar of 0.35 and 1.76 for predicting no change", "least_change_taken_as_resolved": "0.95 eV"}, "conduction offset": {"bar": "missed, with a mean error in a change of 0.70 eV, against a bar of 0.35 and 1.42 for predicting no change", "least_change_taken_as_resolved": "0.95 eV"}}}, "known_limit": "Our DFT code often warns that a k-mesh, which is shifted off Γ, lacks the crystal's symmetry. For 107 bulk crystals with that warning, the HSE06 gaps were within 0.1 eV of VASP's. Its effect on the slabs is untested.", "warnings": ["Si₃Ge is a small ordered cell, which stands for a crystal whose mixed atoms are usually disordered. Its gap and band edges may differ from a random one's by a few tenths of an eV.", "Nothing tests how far the two crystals would react in time, or whether this interface could be grown. Other faces, endings or oxygen contents can give very different values."], "caution": "Some of these results are doubtful; see the notes after them.", "substrate": {"formula": "Si3Ge", "space_group": "P-4m2", "lattice_lengths_A": [3.868, 3.868, 5.496], "face": "(112)", "cells_in_the_ending": 1, "outer_planes_before_relaxing": "Si₃Ge, Si₃Ge at 2.0 Å", "on_the_relaxed_bare_face": "each element's outermost atom lies at a depth of 0.0 Å for Ge and 0.3 Å for Si", "hse06_gap_eV": 0.82, "r2scan_rvv10_gap_without_spin_orbit_coupling_eV": 0.47, "spin_orbit_coupling_included": true, "bare_ionisation_energy_eV": 5.23, "bare_electron_affinity_eV": 4.41}, "film": {"formula": "GaP", "space_group": "F-43m", "lattice_lengths_A": [5.434, 5.434, 5.434], "face": "(110)", "cells_in_the_ending": 1, "outer_planes_before_relaxing": "GaP, GaP at 1.9 Å", "on_the_relaxed_bare_face": "each element's outermost atom lies at a depth of 0.0 Å for P and 0.6 Å for Ga", "note": "The lattice lengths are the unstrained crystal's, and the bare levels the strained film's.", "hse06_gap_eV": 2.21, "r2scan_rvv10_gap_without_spin_orbit_coupling_eV": 1.79, "spin_orbit_coupling_included": true, "bare_ionisation_energy_eV": 5.76, "bare_electron_affinity_eV": 3.55}, "fit": "2 cells of GaP(110) on 1 of Si₃Ge(112), with [001] along [1-10], in 42.4 Å² and 92 atoms; the film is strained by +0.9% and +0.7% in the plane and −0.3% along its normal", "values": {"valence_offset_eV": -0.63, "conduction_offset_eV": 0.75, "work_of_separation_J_per_m2": 2.68, "shortest_distance_across_A": 2.28, "interface_dipole_eV": -0.11, "alignment": "straddling (type I), with the lower conduction edge in Si₃Ge and the higher valence edge in Si₃Ge"}, "standard_errors": {}, "definitions": {"valence_offset_eV": "The film's valence edge less the substrate's.", "conduction_offset_eV": "The film's conduction edge less the substrate's.", "work_of_separation_J_per_m2": "The energy to part the interface into two relaxed slabs, with the film still strained.", "shortest_distance_across_A": "The shortest distance between an atom of the substrate and one of the film.", "interface_dipole_eV": "How far joining raises the film's levels against the substrate's, from where a common vacuum level puts them."}, "search": ["the learned potential PET-MAD, with D3's dispersion, relaxed 32 placings, and has a work of separation of 2.67 J/m² for this one", "Si₃Ge ends, before relaxing and in one cell of its face, in Si₃Ge, Si₃Ge at 2.0 Å", "GaP ends, before relaxing and in one cell of its face, in GaP, GaP at 1.9 Å", "Si₃Ge's indices are on its ordered cell's axes, and its (112) is the (110) face of its parent diamond structure", "the far face of Si₃Ge, away from the interface, is capped with hydrogen, which the count of atoms includes"], "other_endings": [], "bonding": "shortest distance across 2.28 Å (P–Si, the film's atom first); contacts within 1.17 times their covalent radii and 0.7 Å of both atoms' shortest: P–Si 4.7 per nm² at 2.28 Å, Ga–Si 2.4 per nm² at 2.40 Å, Ga–Ge 2.4 per nm² at 2.42 Å", "structure": {"cell_A": [[5.47, 0.0, 0.0], [0.0, 7.754, 0.0], [0.0, 0.0, 56.0]], "symbols": "Si Ge Si Si Si Ge Si Si Si Ge Si Si Si Ge Si Si Si Ge Si Si Si Ge Si Si Si Ge Si Si Si Ge Si Si Si Ge Si Si Si Ge Si Si Si Ge Si Si Si Ge Si Si H H H H Ga P Ga P Ga P Ga P Ga P Ga P Ga P Ga P Ga P Ga P Ga P Ga P Ga P Ga P Ga P Ga P Ga P Ga P Ga P Ga P", "substrate_atoms": 52, "positions_from_the_learned_potential_A": [[1.41, 3.8, 8.3], [2.72, 5.78, 8.31], [2.72, 1.87, 8.33], [1.35, 7.72, 8.33], [4.11, 1.85, 10.22], [0.01, 3.82, 10.22], [5.47, 7.69, 10.24], [4.1, 5.77, 10.25], [1.37, 7.66, 12.15], [2.73, 1.87, 12.17], [2.74, 5.75, 12.17], [1.37, 3.84, 12.19], [4.1, 5.72, 14.09], [0.0, 7.68, 14.1], [0.0, 3.8, 14.1], [4.1, 1.89, 14.12], [1.37, 3.79, 16.02], [2.74, 5.75, 16.04], [2.74, 1.88, 16.04], [1.37, 7.71, 16.06], [4.1, 1.86, 17.96], [0.0, 3.82, 17.98], [0.0, 7.7, 17.98], [4.1, 5.78, 18.0], [1.37, 7.69, 19.9], [2.74, 1.89, 19.92], [2.74, 5.77, 19.92], [1.37, 3.85, 19.94], [4.1, 5.76, 21.84], [0.0, 7.72, 21.86], [0.0, 3.84, 21.86], [4.1, 1.92, 21.88], [1.37, 3.83, 23.78], [2.74, 5.79, 23.8], [2.74, 1.91, 23.8], [1.37, 7.75, 23.82], [4.1, 1.88, 25.72], [5.46, 3.84, 25.73], [5.47, 7.72, 25.72], [4.1, 5.81, 25.77], [1.35, 7.69, 27.64], [2.73, 1.9, 27.69], [2.73, 5.78, 27.69], [1.36, 3.87, 27.68], [4.13, 5.76, 29.6], [0.04, 7.7, 29.61], [0.03, 3.84, 29.6], [4.16, 1.91, 29.62], [0.53, 3.8, 7.09], [3.62, 5.8, 7.07], [3.58, 1.84, 7.1], [0.48, 7.72, 7.12], [4.72, 5.76, 48.34], [0.38, 3.82, 48.93], [1.61, 3.82, 46.89], [2.96, 5.76, 46.81], [4.35, 5.76, 44.89], [0.25, 3.82, 44.92], [1.61, 3.82, 42.99], [2.96, 5.76, 42.99], [4.34, 5.76, 41.08], [0.23, 3.82, 41.08], [1.61, 3.82, 39.16], [2.96, 5.76, 39.16], [4.34, 5.76, 37.25], [0.23, 3.82, 37.25], [1.61, 3.83, 35.35], [2.96, 5.77, 35.33], [4.35, 5.76, 33.43], [0.24, 3.83, 33.45], [1.52, 3.84, 31.48], [2.93, 5.76, 31.53], [4.72, 1.88, 48.34], [0.38, 7.69, 48.93], [1.61, 7.7, 46.89], [2.96, 1.88, 46.81], [4.35, 1.88, 44.89], [0.25, 7.7, 44.92], [1.61, 7.7, 42.99], [2.96, 1.88, 42.99], [4.34, 1.88, 41.08], [0.23, 7.7, 41.08], [1.61, 7.7, 39.16], [2.96, 1.88, 39.16], [4.34, 1.88, 37.25], [0.23, 7.7, 37.25], [1.61, 7.7, 35.35], [2.96, 1.89, 35.33], [4.35, 1.9, 33.43], [0.23, 7.71, 33.44], [1.55, 7.71, 31.51], [2.92, 1.9, 31.52]], "relaxed_positions_A": [[1.41, 3.8, 8.3], [2.72, 5.78, 8.31], [2.72, 1.87, 8.33], [1.35, 7.72, 8.33], [4.11, 1.85, 10.22], [0.01, 3.82, 10.22], [5.47, 7.69, 10.24], [4.1, 5.77, 10.25], [1.37, 7.66, 12.15], [2.73, 1.87, 12.17], [2.74, 5.75, 12.17], [1.37, 3.84, 12.19], [4.1, 5.72, 14.09], [0.0, 7.68, 14.1], [0.0, 3.8, 14.1], [4.1, 1.89, 14.12], [1.37, 3.79, 16.02], [2.74, 5.75, 16.04], [2.74, 1.88, 16.04], [1.37, 7.71, 16.06], [4.1, 1.86, 17.96], [0.0, 3.82, 17.98], [0.0, 7.7, 17.98], [4.1, 5.78, 18.0], [1.37, 7.69, 19.9], [2.74, 1.89, 19.92], [2.74, 5.77, 19.92], [1.37, 3.85, 19.94], [4.1, 5.76, 21.84], [0.0, 7.72, 21.86], [0.0, 3.84, 21.86], [4.1, 1.92, 21.88], [1.37, 3.83, 23.78], [2.74, 5.79, 23.8], [2.74, 1.91, 23.8], [1.37, 7.75, 23.82], [4.1, 1.89, 25.73], [5.47, 3.84, 25.73], [5.47, 7.72, 25.73], [4.1, 5.8, 25.76], [1.36, 7.7, 27.64], [2.73, 1.9, 27.7], [2.73, 5.78, 27.69], [1.37, 3.86, 27.68], [4.13, 5.76, 29.61], [0.04, 7.7, 29.62], [0.03, 3.85, 29.61], [4.16, 1.92, 29.62], [0.53, 3.8, 7.09], [3.62, 5.8, 7.07], [3.58, 1.84, 7.1], [0.48, 7.72, 7.12], [4.71, 5.77, 48.37], [0.38, 3.83, 48.96], [1.6, 3.83, 46.93], [2.96, 5.77, 46.85], [4.35, 5.77, 44.92], [0.24, 3.83, 44.96], [1.6, 3.83, 43.03], [2.96, 5.77, 43.03], [4.33, 5.77, 41.12], [0.22, 3.83, 41.12], [1.6, 3.83, 39.2], [2.96, 5.77, 39.2], [4.33, 5.77, 37.28], [0.22, 3.83, 37.28], [1.6, 3.83, 35.37], [2.96, 5.77, 35.36], [4.35, 5.77, 33.44], [0.23, 3.83, 33.47], [1.52, 3.84, 31.5], [2.92, 5.76, 31.54], [4.71, 1.89, 48.37], [0.38, 7.7, 48.96], [1.6, 7.71, 46.93], [2.96, 1.89, 46.85], [4.35, 1.89, 44.92], [0.24, 7.71, 44.96], [1.6, 7.71, 43.03], [2.96, 1.89, 43.03], [4.33, 1.89, 41.12], [0.22, 7.71, 41.12], [1.6, 7.71, 39.2], [2.96, 1.89, 39.2], [4.33, 1.89, 37.28], [0.22, 7.71, 37.28], [1.6, 7.71, 35.37], [2.96, 1.89, 35.36], [4.34, 1.9, 33.44], [0.23, 7.71, 33.46], [1.55, 7.71, 31.52], [2.92, 1.91, 31.53]], "largest_force_eV_per_A": 0.018}, "notes_on_the_results": {"warnings": ["Alone, the slab of Si₃Ge has states deep in its gap, as a face that isn't fully reconstructed does. Its bare levels, the dipole and the work may therefore be far from a real surface's, and so may the line-up where the crystals hardly bond."]}, "run_times": ["structure search with the learned potential PET-MAD and D3 (92 atoms): 204 s on 16 vCPUs (AMD EPYC).", "r²SCAN+rVV10 potentials and edges of a bulk crystal in our DFT code, 2 runs (2 to 4 atoms): 3 to 4 s each on 16 vCPUs (AMD EPYC).", "HSE06 band edges of a bulk crystal in our DFT code, 2 runs (2 to 4 atoms): 7 to 8 s each on 16 vCPUs (AMD EPYC, Intel Xeon).", "r²SCAN+rVV10 relaxation of a slab in our DFT code, 3 runs (40 to 92 atoms): 21 to 86 s each on 16 vCPUs (AMD EPYC).", "r²SCAN+rVV10 single point of a slab in our DFT code, 3 runs (40 to 92 atoms): 19 to 71 s each on 16 vCPUs (AMD EPYC)."]}